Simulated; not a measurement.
{"formula": "Ca2NAt", "space_group": "R-3m", "property": "orbital make-up of the electronic states", "method": {"name": "r²SCAN, with Löwdin's projections of the states", "program": "our DFT code", "known_error": "In our tests on 61 crystals, our DFT code and VASP agreed within 0.05 eV on a centre and 1 point on a share nine times in ten, but another choice of orbitals often changes a share by 10 to 60% of itself, and typically moves a centre by 0.1 eV, or by 0.3 for an early metal's d and 0.7 for a metal's p."}, "notes": ["Our DFT code projects the states on free atoms' orbitals, made orthogonal by Löwdin's method, and our own script averages over energy, so counts and shares are approximate.", "A shell's centre is the mean energy of the middle 80% of its filled states, over all its element's atoms, and its marks are the means around their 10% and 90% points. Its count includes its share of the bonds, so a formally empty shell has one too.", "What a shell has below the lowest energy that is counted, as in the 2s bands of N, O and F, is left out, so its count can be short.", "Energies are from the valence-band top, and states are counted down to −12 eV. A shell may have gaps between its marks, so its centre is a mean and needn't be a level. Weight in a distant band can pull a mark far out, and the centre too.", "The shares of the highest filled and the lowest empty state are means over any states that are degenerate with them. Those within 0.3 eV can differ, since a flatter band nearby can outweigh that state.", "The rest of the states lies in shells that aren't named, such as most elements' outer s, or in no orbital, as between the atoms. At the lowest empty state it is so large that the named shells are a poor description. Most metals' empty p shells aren't projected on, so their neighbours' counts and shares take in part of that weight.", "The empty d shell of Ca is projected on for the shares, and not for the counts.", "The d shell of Ca is wide enough to take in part of the neighbours' states, so its weight in the filled states can be too high.", "These states are calculated without spin–orbit coupling, which would split At 6p.", "The remaining notes are on the crystal's structure and ground state.", "Nearly all the compounds of At from which the hull is built are copies of like elements' compounds, so a missing competing phase is likelier than usual.", "Spin–orbit coupling, left out unless a result names it, is strong in At. In our r²SCAN tests it raised four astatides' formation energies by 0.2 eV per At atom, lowered KAtF₄'s by as much, and narrowed the astatides' gaps by up to 0.9 eV.", "The gap in r²SCAN is typically 20 to 30% too narrow, by our tests.", "With spin–orbit coupling a gap in r²SCAN is usually too narrow, so it needn't be nearer the real one than the gap without."], "values": {"filled_shells": {"N 2p": {"electrons_per_atom": 4.9, "centre_eV": -0.78, "lower_mark_eV": -1.4, "upper_mark_eV": -0.5}, "At 6p": {"electrons_per_atom": 5.7, "centre_eV": -2.88, "lower_mark_eV": -4.3, "upper_mark_eV": -1.0}}, "shares_within_0.3_eV_of_the_valence_band_top_percent": {"At 6p": 68, "N 2p": 25, "Ca 3d": 6, "the rest": 1}, "shares_within_0.3_eV_of_the_conduction_band_bottom_percent": {"Ca 3d": 79, "N 2p": 1, "At 6p": 1, "the rest": 19}, "shares_of_the_highest_filled_state_percent": {"At 6p": 74, "N 2p": 23, "Ca 3d": 2, "the rest": 1}, "shares_of_the_lowest_empty_state_percent": {"Ca 3d": 2, "the rest": 98}}, "structure": {"cell": {"a": 3.851, "c": 22.293}, "sites": [["Ca", "6c", 0, 0, 0.2803], ["N", "3a", 0, 0, 0], ["At", "3b", 0, 0, 0.5]], "relaxed_in": "r²SCAN", "starting_structure": "a guess, made by putting other elements into another crystal's structure, with its cell estimated from like compounds, by learned potentials and a fit to DFT's volumes"}, "ground_state": {"method": "r²SCAN", "program": "our DFT code", "energy_above_hull_meV_per_atom": 0, "magnetic_order": "none"}, "run_times": {"this_property": ["Our DFT code, r²SCAN single point with density of states, 2 runs (4 atoms, 8×8×8 k-mesh, 17×17×17 k-mesh for the density of states): 6 to 21 s each on 16 vCPUs.", "Of these, the runs added for the analysis of the shells (methods run: r²SCAN) used 5.6 vCPU-minutes.", "Of these, the runs added for the analysis of the band edges (methods run: r²SCAN) used 96 vCPU-seconds.", "A calculation may also rest on runs that weren't added for it."]}}